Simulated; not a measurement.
{"formula": "BaPd2Bi2", "space_group": "P4/nmm", "property": "Bader charges", "method": {"name": "r²SCAN+rVV10, with Bader's analysis of the density", "program": "our DFT code", "known_error": "In our tests on over 100 crystals, our DFT code's and VASP's mean charges of an element differed by 0.01 e in the median, and by about 0.3 e at most, in perchlorates, where our DFT code's match a calculation with all the electrons."}, "notes": ["Sites are numbered by element in the order of the structure's list, and are given only where an element's atoms differ by 0.05 e or more.", "A Bader charge is not an oxidation state: in a salt it's usually smaller, and in an alloy it also counts how the atoms share the space.", "Our own script averages the atoms' charges, and gives any maximum of the density on a bond between two like atoms of a non-metal or metalloid to those atoms.", "Electrons between the atoms, as in an electride, count as an atom's unless the density has a maximum there.", "The values leave out spin–orbit coupling."], "values": {"mean_charges_e": {"Ba": 1.29, "Pd": -0.62, "Bi": -0.03}, "charges_of_unlike_sites_e": {"Pd1": -0.55, "Pd2": -0.68, "Bi1": 0.01, "Bi2": -0.07}, "mean_basin_volumes_Å3": {"Ba": 27.1, "Pd": 23.3, "Bi": 28.3}}, "structure": {"origin_choice": 2, "cell": {"a": 4.89, "c": 10.898}, "sites": [["Ba", "2c", 0.25, 0.25, 0.2411], ["Pd", "2a", 0.75, 0.25, 0], ["Pd", "2c", 0.25, 0.25, 0.6254], ["Bi", "2b", 0.75, 0.25, 0.5], ["Bi", "2c", 0.25, 0.25, 0.8781]], "relaxed_in": "r²SCAN+rVV10", "starting_structure": "a guess, made by putting other elements into another crystal's structure, and relaxing or resizing it with learned potentials"}, "ground_state": {"method": "r²SCAN+rVV10", "program": "our DFT code", "energy_above_hull_meV_per_atom": 0, "magnetic_order": "none"}, "run_times": {"this_property": ["Our DFT code, r²SCAN+rVV10 single point with Bader charges (10 atoms, 384 k-points): 40 s on 4 vCPUs (AMD EPYC)."]}}